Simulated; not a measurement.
{"series": "incorporation of an adatom, as the crystal changes (dopant: Mg; its sublattice: cation sites; face: (10-10); cover: none)", "what_changes": "the crystal", "about": "These values are gathered from the members' own records, and the series may have further members that aren't given here. A pair of members is compared in the methods that have both. The methods disagree on it if two put it in opposite orders, each by more than any stated margin, and it's otherwise too close to tell if one is within that margin. Signs are counted likewise. A percentage is null where the mean size is within the margin. Agreement between methods doesn't show that they're right.", "quantities": [{"quantity": "the incorporation energy, in eV", "methods_and_checks": ["Plane-wave PAW DFT on slabs in the DFT code, with no zero-point terms. A learned potential proposed the structures, r²SCAN+rVV10 converged them, and any other method is a single point on those. This sort of energy hasn't been checked against measurements. RPBE has no dispersion term, so can put a state that dispersion binds, as it does a large adsorbed molecule, far too high. The methods' agreement is therefore also counted without it."], "members": [{"member": "AlN", "r²SCAN+rVV10": 0.42, "HSE06-D3(BJ)": 0.43, "rev-vdW-DF2": 0.41, "RPBE": 0.41, "ωB97M-V": 0.3}, {"member": "GaN", "r²SCAN+rVV10": -0.97, "HSE06-D3(BJ)": -1.05, "rev-vdW-DF2": -0.99, "RPBE": -1.04, "ωB97M-V": -1.12}, {"member": "InN", "r²SCAN+rVV10": -1.18, "HSE06-D3(BJ)": -1.38, "rev-vdW-DF2": -1.19, "RPBE": -1.32}], "agreement": {"margin": 0.03, "all methods but RPBE": {"on_each_member's_sign": {"agree": 3, "disagree": 0}, "on_each_pair's_order": {"agree": 3, "disagree": 0}}, "all methods": {"on_each_member's_sign": {"agree": 3, "disagree": 0}, "on_each_pair's_order": {"agree": 3, "disagree": 0}}, "HSE06-D3(BJ) against r²SCAN+rVV10": {"on_each_member's_sign": {"agree": 3, "disagree": 0}, "on_each_pair's_order": {"agree": 3, "disagree": 0}, "mean_difference": -0.09, "mean_absolute_difference_as_percent_of_the_mean_size": 11.3, "mean_absolute_difference_in_changes_between_members_as_percent_of_their_mean_size": 13.1}, "rev-vdW-DF2 against r²SCAN+rVV10": {"on_each_member's_sign": {"agree": 3, "disagree": 0}, "on_each_pair's_order": {"agree": 3, "disagree": 0}, "mean_difference": -0.0133, "mean_absolute_difference_as_percent_of_the_mean_size": 1.6, "mean_absolute_difference_in_changes_between_members_as_percent_of_their_mean_size": 0.6}, "ωB97M-V against r²SCAN+rVV10": {"on_each_member's_sign": {"agree": 2, "disagree": 0}, "on_each_pair's_order": {"agree": 1, "disagree": 0}, "mean_difference": -0.135, "mean_absolute_difference_as_percent_of_the_mean_size": 19.4, "mean_absolute_difference_in_changes_between_members_as_percent_of_their_mean_size": 2.2}, "RPBE against r²SCAN+rVV10": {"on_each_member's_sign": {"agree": 3, "disagree": 0}, "on_each_pair's_order": {"agree": 3, "disagree": 0}, "mean_difference": -0.0733, "mean_absolute_difference_as_percent_of_the_mean_size": 8.6, "mean_absolute_difference_in_changes_between_members_as_percent_of_their_mean_size": 8.1}}}]}